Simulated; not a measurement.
{"film": "amorphous Ga₂O₃", "defect": "one added F", "series": "Added F atoms in amorphous Ga₂O₃, from site to site", "method": "Plane-wave PAW DFT in our DFT code, at the one k-point (¼, ¼, ¼) and at the film's own fixed lattice. r²SCAN found the structures, with the middle of a smooth cutoff at 330 eV in the searches and then at 540 eV. HSE06, DD-PBE0 and HISS are single points at those structures, at 510 eV. DD-PBE0 has 1/ε∞ = 0.307 of exact exchange, by the film's calculated ε∞, and HISS is a double range-separated hybrid. An even number of electrons was relaxed without spin, and then tested for a lower magnetic state in r²SCAN, but not in the hybrids. \"HSE06, relaxed\" is no single point, but has each structure converged again in HSE06. At each charge DFT relaxed starting structures about the site. Where a first round of those gave a form of the wanted sort, with an even number of electrons, a learned potential proposed more. The lowest form of that sort was taken, which needn't be the lowest in the cell. Where hops were searched, it then settled, step by step, into any lower minimum that it reaches with its charge kept, either over less than 0.2 eV or, if that minimum is no hop away, by a way no higher than its lowest hop. The film wasn't annealed about it. Only the ion F⁻ was searched, between the film's atoms or in the place of an O that it pushes out. The first starts lay within about 3.5 Å of the chosen O, and were followed wherever they relaxed to. A hop moves the defect by over 1.5 Å, or changes which anions are bonded to each other. It keeps its charge all the way, and in r²SCAN has a barrier back of at least 0.15 eV. Ways on which the charge leaves for a band weren't aimed at, and don't count. A move of under 2.5 Å counts only if the ion both loses a metal and gains one. Changing places with an O was hardly searched. A hop may only cross the void that it's in, and leaving that can take several times as much, so the lowest doesn't show how mobile it is. A hop's barrier is r²SCAN's highest saddle over the start, with no zero-point energy or correction for images. Where it has several, those within 0.1 eV of that one were tested too, and some lower ones, as where its prefactor is large. Its rate adds the waiting time over any of them that lengthens the wait by a quarter or more in some method. An untested one may still be the slowest. A rate is along that one way, and counts no time in any minimum but the start. A hop's end may fall further. A single hop may be undone, so these aren't the activation energies of diffusion. Climbing-image nudged elastic bands (NEBs) ran towards the likeliest neighbouring minima. A saddle was sought at each hump, and any that converged was relaxed down both sides, until saddles, or NEBs with no hump, joined the two ends, or a few rounds had run. The lowest hops found are given, with each sort of end in turn. Rates are from harmonic transition-state theory with quantum modes and no thermal expansion, times Skodje and Truhlar's tunnelling factor for a parabolic barrier. A prefactor is one saddle's rate divided by exp(−barrier/kT), so it includes the zero-point energy, which the barrier leaves out. Every method's rate has r²SCAN's prefactor, in which any other mode within 15 cm⁻¹ of zero counts as 15. The modes are the whole cell's, at the lower cutoff. Structures and charges are r²SCAN's. A way that was still unjoined after a few rounds of NEBs was dropped, unless those put it under every joined hop, in which case more were run. In, Ga and Zn count as bonded to O, F or N within 2.65, 2.35 and 2.5 Å, and to Cl within 0.35 more. Two anions are bonded within 2.1 Å, or 2.3 with Cl. A metal's count of O leaves out an added O₂. Its bond to O is broken or made if it passes that length by 0.15 Å on both sides.", "film's_making": "The film is modelled by 8 cubic, periodic and stoichiometric cells of 180 atoms, with no surface and no hydrogen of their own. A learned potential cooled each from a melt, at 10 K/ps from 1,900 to 700 K, at no pressure. r²SCAN relaxed the cells to zero pressure, though a cube keeps a shear stress of about 1 GPa, and aged them: it put a vacancy (neutral, and +2) or a proton at each O, or a hydride beside each metal atom, relaxed, undid that and relaxed again, and kept any form that was over 0.04 eV lower with no O–O or metal–metal bond. A wider search can still find lower ones. A sputtered or ALD film isn't made so, and its structure may differ.", "known_errors": "At 14 sites of seven such defects in two compositions, r²SCAN's search was repeated with about twice the starts and paths. Two, of F and Cl in an O's place, found lower starts and hadn't ended. Of the others' 14 lowest barriers, eight stayed within 0.05 eV, and six fell, by 3 to 23%, so a lower hop is often missed. Converged again in cells four times as large, in r²SCAN at the lower cutoff, 13 barriers moved by 0.06 eV (root mean square; 4% of their mean), and one of them by about 20%. Another, which moves 26 atoms, didn't converge there. At the same structures, 94 r²SCAN barriers, none of them O₂'s, differed in VASP by 0.05 eV (root mean square; 4% of their mean), and the oxide ion's by 9%. Against the RPA at the same structures, 131 barriers of F, Cl, N₂ and the oxide ion differed by 8% in r²SCAN, 4% in HSE06, 5% in DD-PBE0 and 14% in HISS (root mean squares, over their mean of 1.3 eV). These defects' prefactors weren't tested, and nor was the harmonic approximation.", "lab_check": "We know of no measured barrier or rate that is surely this defect's, so these values are unchecked.", "cell": {"atoms": "Ga72 O108", "side_Å": 12.91, "film's_density_g/cm³": 5.26}, "site": "cell 6, site 126, an O that was chosen at random, apart from its cell's others", "charges": [{"charge": "−1", "start": {"it_is": "a fluoride ion", "its_anions": [{"atom": "F", "its_metals_(and_how_many_O_each_has)": "Ga at 1.86 Å (4 O), Ga at 2.23 Å (4 O)", "Bader_charge_e": -0.8}]}, "search": "21 relaxations at neighbouring places, 25 NEBs and 27 saddles, some of which may be the same", "hops": [{"hop": "F moves to another place", "its_move_Å": 6.15, "its_metals": {"kept": "none", "lost": "Ga2", "gained": "Ga2"}, "saddles_on_the_way": 3, "film's_change": {"furthest_move": "F by 6.15 Å", "move_over_0.5_Å": "1 F and 2 O", "bonds_broken": "3 Ga–O", "bonds_made": "3 Ga–O"}, "saddle": {"its_unstable_mode_moves_most": "F", "its_anions": [{"atom": "F", "its_metals_(and_how_many_O_each_has)": "Ga at 1.92 Å (4 O), Ga at 1.95 Å (4 O)", "Bader_charge_e": -0.8}], "atoms_within_3.5_Å_of_the_moving_F_xyz": "F 0.00 0.00 0.00; Ga -1.20 -1.19 0.92; Ga 1.09 1.57 0.37; O -1.89 -1.03 -0.88; O 2.37 0.17 0.53; O -0.44 2.01 1.43; O -0.56 -0.60 2.54; O 1.66 1.58 -1.42; O 1.03 -1.35 -2.10; Ga 2.37 -0.33 -1.32; Ga -2.57 0.64 -1.22; Ga -0.90 -1.98 -2.15; O -1.81 2.38 -1.02; O -0.68 -2.99 0.82; Ga -0.99 1.15 3.03", "imaginary_wavenumber_cm⁻¹": 57}, "end": {"it_is": "a fluoride ion", "its_anions": [{"atom": "F", "its_metals_(and_how_many_O_each_has)": "Ga at 1.93 Å (4 O), Ga at 2.14 Å (4 O)", "Bader_charge_e": -0.79}]}, "end_over_the_start_eV": {"r²SCAN": 0.13, "HSE06": 0.06, "DD-PBE0": 0.02, "HISS": -0.09, "HSE06, relaxed": 0.07}, "barrier_eV": {"r²SCAN": 1.12, "HSE06": 1.03, "DD-PBE0": 0.96, "HISS": 0.83, "HSE06, relaxed": 1.03}, "barrier's_range_across_methods": {"eV": 0.3, "percent_of_their_mean": 30}, "zero-point_change_eV": 0.07, "rates": {"100 °C": {"prefactor_THz": 0.39, "log10_of_the_rate_per_second": {"r²SCAN": -3.6, "HSE06": -2.3, "DD-PBE0": -1.3, "HISS": 0.4, "HSE06, relaxed": -2.4}, "range_in_decades": 4.0}, "250 °C": {"prefactor_THz": 0.6, "log10_of_the_rate_per_second": {"r²SCAN": 0.9, "HSE06": 1.9, "DD-PBE0": 2.6, "HISS": 3.8, "HSE06, relaxed": 1.8}, "range_in_decades": 2.9}, "400 °C": {"prefactor_THz": 0.72, "log10_of_the_rate_per_second": {"r²SCAN": 3.4, "HSE06": 4.2, "DD-PBE0": 4.7, "HISS": 5.7, "HSE06, relaxed": 4.1}, "range_in_decades": 2.2}}}, {"hop": "F moves to another place", "its_move_Å": 4.29, "its_metals": {"kept": "Ga", "lost": "Ga", "gained": "Ga2"}, "saddles_on_the_way": 1, "film's_change": {"furthest_move": "F by 4.29 Å", "move_over_0.5_Å": "1 F, 4 O and 2 Ga", "bonds_broken": "4 Ga–O", "bonds_made": "1 Ga–O"}, "saddle": {"its_unstable_mode_moves_most": "F", "its_anions": [{"atom": "F", "its_metals_(and_how_many_O_each_has)": "Ga at 1.85 Å (4 O)", "Bader_charge_e": -0.8}], "atoms_within_3.5_Å_of_the_moving_F_xyz": "F 0.00 0.00 0.00; Ga 0.73 1.48 0.84; O -0.01 2.18 -0.89; O -0.28 -2.13 0.96; Ga -1.63 1.23 -1.22; Ga -1.99 -1.44 0.53; O 0.80 0.41 2.37; O 1.51 0.09 -2.13; O -2.44 -0.36 -0.87; Ga 1.08 -1.49 2.09; Ga 0.63 -3.03 -0.41; O -2.51 -0.05 1.87; Ga 0.50 -1.15 -2.94; O 2.61 1.72 0.81; Ga 1.46 2.23 -2.05", "imaginary_wavenumber_cm⁻¹": 109}, "end": {"it_is": "a fluoride ion", "its_anions": [{"atom": "F", "its_metals_(and_how_many_O_each_has)": "Ga at 2.02 Å (4 O), Ga at 2.15 Å (4 O), Ga at 2.18 Å (4 O)", "Bader_charge_e": -0.81}]}, "end_over_the_start_eV": {"r²SCAN": 0.06, "HSE06": -0.06, "DD-PBE0": -0.19, "HISS": -0.42, "HSE06, relaxed": -0.07}, "barrier_eV": {"r²SCAN": 1.34, "HSE06": 1.26, "DD-PBE0": 1.21, "HISS": 1.09, "HSE06, relaxed": 1.26}, "barrier's_range_across_methods": {"eV": 0.26, "percent_of_their_mean": 21}, "zero-point_change_eV": 0.07, "rates": {"100 °C": {"prefactor_THz": 0.4, "log10_of_the_rate_per_second": {"r²SCAN": -6.5, "HSE06": -5.4, "DD-PBE0": -4.8, "HISS": -3.1, "HSE06, relaxed": -5.5}, "range_in_decades": 3.5}, "250 °C": {"prefactor_THz": 0.62, "log10_of_the_rate_per_second": {"r²SCAN": -1.1, "HSE06": -0.3, "DD-PBE0": 0.1, "HISS": 1.3, "HSE06, relaxed": -0.4}, "range_in_decades": 2.5}, "400 °C": {"prefactor_THz": 0.75, "log10_of_the_rate_per_second": {"r²SCAN": 1.8, "HSE06": 2.4, "DD-PBE0": 2.8, "HISS": 3.7, "HSE06, relaxed": 2.4}, "range_in_decades": 1.9}}}], "barriers_of_the_other_hops_that_were_found,_in_r²SCAN_at_the_lower_cutoff_eV": [1.45, 1.55, 1.62, 1.68, 1.95, 2.49], "notes": ["r²SCAN's search also met a minimum 0.18 eV under the start, with the defect 6.8 Å away and 2 of the atoms moved by over 0.5 Å."]}], "note_on_the_runs": "A run of rough relaxations has up to four, with the time of all and the steps of the longest.", "run_times": ["rough r²SCAN relaxations of a search, in our DFT code, 6 runs (181 atoms): 138 to 1,142 s each on 4 vCPUs (AMD EPYC, Intel Xeon).", "rough r²SCAN bands, with their saddles and descents, in our DFT code, 25 runs (181 atoms): 383 to 5,371 s each on 4 vCPUs (AMD EPYC, Intel Xeon).", "r²SCAN saddle search and single point, in our DFT code, 2 runs (181 atoms): 654 to 774 s each on 8 vCPUs (Intel Xeon).", "single points in HSE06, DD-PBE0, HISS, with the search for lower states, in our DFT code, 4 runs (181 atoms): 844 to 1,070 s each on 16 vCPUs (AMD EPYC, Intel Xeon).", "HSE06 saddle search and single point, in our DFT code, 2 runs (181 atoms): 785 to 810 s each on 16 vCPUs (AMD EPYC).", "r²SCAN relaxation and single point, in our DFT code, 2 runs (181 atoms): 320 to 388 s each on 8 vCPUs (Intel Xeon).", "HSE06 relaxation and single point, in our DFT code, 2 runs (181 atoms): 464 to 618 s each on 16 vCPUs (AMD EPYC, Intel Xeon).", "the whole cell's rough r²SCAN force constants, by finite differences, in our DFT code, 5 runs (181 atoms): 222 to 246 s each on one H100.", "single points in r²SCAN, HSE06, DD-PBE0, HISS, with the search for lower states, in our DFT code, 3 runs (181 atoms): 44 to 60 s each on one H100."]}